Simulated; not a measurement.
{"property": "energy of slip along a plane", "host": "Si", "host_structure": "hexagonal-diamond", "slip": "slip by 1/3[-1 -1 2 3] on (1 1 -2 2)", "series": ["The slip by 1/3[-1 -1 2 3] on (1 1 -2 2) in hexagonal-diamond crystals", "Slip in hexagonal-diamond Si"], "definition": "It's the generalised stacking-fault energy: the excess over the perfect crystal, for each unit of area, as the crystal above a plane slips on that below. Its highest value is the unstable fault energy, and isn't a dislocation's Peierls barrier. On the straight path the atoms and the cell relax only along the normal. On the free path they also relax sideways, at right angles to the vector. No atom relaxes along the vector, and the plane keeps its smallest cell, so a lower route may exist. Where the plane has unlike gaps between its layers of atoms, the curve is for one of them, which the structure shows.", "method": "r²SCAN, with plane waves and PAW, in a leaning periodic cell of 52 atoms with no vacuum, and one slip plane in its 21 Å. The learned potential PET-MAD mapped 187 shifts, up to 2.6 Å to either side of the straight path. Its lowest route gave the free path's starts. The plane waves faded out smoothly about a cutoff of 300 eV, with Gaussian smearing of 0.05 eV, and energies are taken to zero width. It was relaxed on 4×4×1 k-points, and its energy is on 7×6×1 (generalised). The DFT code's search for lower electronic states ran on each final structure, and included magnetic ones. HSE06, PBEsol and LDA repeated the highest points as single points on r²SCAN's structures, at 300, 300 and 300 eV. The structures were scaled by 0.998 for PBEsol and 0.992 for LDA, which brings the pure host to that functional's own volume. HSE06 took the coarser mesh, and its energies add r²SCAN's change from that to the finer one. There is no spin–orbit coupling, and no vibration or temperature. Neighbours are listed out to 2.87 Å, or to 1.22 times the nearest one's distance if that is more.", "known_errors": "The energy of slip hasn't been checked against measurements. Cells half as long again moved six curves' tops by 0.3% on average. A search on a wider grid, with about four times the points, found no lower unbroken path for any of 20 curves drawn at random.", "doubts": ["Some of these results are doubtful; see the notes after them."], "geometry_r2SCAN": {"vector_in_the_printed_cells_ang": [0.0, 7.41, 0.0], "its_length_ang": 7.41, "gap_between_the_atomic_planes_ang": 1.226}, "straight_path": {"highest_energy_mJ_per_m2": {"r2SCAN": 2506, "HSE06": 2597, "PBEsol": 2295, "LDA": 2344}, "agreement": "The methods agree on the sign. They span 302, or 12% of their mean size.", "its_share_of_the_vector": 0.75, "steepest_slope_r2SCAN_GPa": 25.98, "curve_r2SCAN": {"share_of_the_vector": [0.062, 0.125, 0.188, 0.25, 0.312, 0.375, 0.438, 0.5, 0.562, 0.625, 0.688, 0.75, 0.812, 0.875, 0.938], "energy_mJ_per_m2": [569, 1365, 1845, 2027, 1877, 1482, 915, 1093, 1588, 1940, 2299, 2506, 2385, 1819, 694], "restoring_stress_GPa": [18.75, 12.84, 7.5, 0.54, -6.32, -11.82, -7.18, 12.07, 7.91, 7.7, 7.29, 1.21, -6.87, -19.26, -24.91], "expansion_along_the_normal_ang": [0.11, 0.28, 0.39, 0.47, 0.4, 0.26, 0.14, 0.21, 0.37, 0.48, 0.57, 0.62, 0.56, 0.35, 0.11], "gap_on_the_mesh_eV": [0.78, 0.0, 0.0, 0.0, 0.08, 0.0, 0.69, 0.31, 0.0, 0.0, 0.0, 0.05, 0.1, 0.0, 0.43], "largest_moment_muB": [0.0, 0.0, 0.0, 0.0, 0.0, 0.0, 0.0, 0.0, 0.0, 0.0, 0.12, 0.0, 0.0, 0.0, 0.0], "shortest_distance_across_the_plane_ang": ["Si–Si 2.18", "Si–Si 2.17", "Si–Si 2.17", "Si–Si 2.21", "Si–Si 2.22", "Si–Si 2.23", "Si–Si 2.33", "Si–Si 2.24", "Si–Si 2.19", "Si–Si 2.17", "Si–Si 2.18", "Si–Si 2.20", "Si–Si 2.20", "Si–Si 2.17", "Si–Si 2.16"]}, "at_the_highest_point_r2SCAN": {"on_the_coarser_mesh_mJ_per_m2": 2516, "nearest_inequivalent_atoms": [{"element": "Si", "height_ang": -4.57, "neighbours_ang": "1 Si at 2.339, 1 Si at 2.364, 1 Si at 2.377, 1 Si at 2.382"}, {"element": "Si", "height_ang": -4.25, "neighbours_ang": "3 Si at 2.338, 1 Si at 2.353"}, {"element": "Si", "height_ang": -3.06, "neighbours_ang": "1 Si at 2.272, 1 Si at 2.335, 1 Si at 2.353, 1 Si at 2.384"}, {"element": "Si", "height_ang": -2.49, "neighbours_ang": "1 Si at 2.377, 1 Si at 2.384, 1 Si at 2.398, 1 Si at 2.416"}, {"element": "Si", "height_ang": -1.18, "neighbours_ang": "1 Si at 2.318, 1 Si at 2.398, 1 Si at 2.416, 1 Si at 2.822"}, {"element": "Si", "height_ang": -1.09, "neighbours_ang": "1 Si at 2.196, 1 Si at 2.272, 1 Si at 2.318"}], "cell_ang": [[6.638, 0.0, 0.0], [0.0, 7.41, 0.0], [-3.319, 0.086, 21.945]], "atoms_ang": ["Si 4.425 2.038 0.701", "Si 5.531 5.743 0.701", "Si 1.106 6.428 1.137", "Si 2.213 2.723 1.137", "Si 1.106 1.047 2.368", "Si 2.213 4.752 2.368", "Si 4.425 5.437 2.750", "Si 5.531 1.732 2.750", "Si 4.425 0.056 3.967", "Si 5.531 3.761 3.967", "Si 1.106 4.446 4.431", "Si 2.213 0.741 4.431", "Si 1.106 6.476 5.678", "Si 2.213 2.770 5.678", "Si 4.425 3.455 6.005", "Si 5.531 7.160 6.005", "Si 4.425 5.485 7.196", "Si 5.531 1.780 7.196", "Si 1.106 2.464 7.760", "Si 2.213 6.170 7.760", "Si 1.106 4.494 9.071", "Si 2.213 0.789 9.071", "Si 4.425 1.474 9.157", "Si -1.106 5.179 9.157", "Si 4.425 1.650 11.346", "Si -1.106 5.356 11.345", "Si 1.106 6.040 11.431", "Si 2.213 2.335 11.431", "Si 1.106 0.659 12.743", "Si 2.213 4.365 12.743", "Si 4.425 5.049 13.306", "Si -1.106 1.344 13.307", "Si 4.425 7.079 14.498", "Si -1.106 3.374 14.497", "Si 1.106 4.059 14.824", "Si 2.213 0.353 14.824", "Si 1.106 6.088 16.071", "Si 2.213 2.383 16.071", "Si -2.213 3.068 16.535", "Si -1.106 6.773 16.536", "Si -2.213 5.097 17.752", "Si -1.106 1.392 17.752", "Si 1.106 2.077 18.134", "Si 2.213 5.782 18.134", "Si 1.106 4.106 19.365", "Si 2.213 0.401 19.365", "Si -2.213 1.086 19.801", "Si -1.106 4.791 19.801", "Si -2.213 3.115 21.026", "Si -1.106 6.821 21.026", "Si 1.106 0.095 21.421", "Si 2.213 3.800 21.421"]}}, "free_path": "It leapt 3.3 Å sideways between two points, past a ridge that wasn't calculated, so it gives no barrier.", "perfect_crystal_r2SCAN": {"space_group": "P6_3/mmc (194)", "unstrained_cell_to_which_the_indices_refer": {"a_ang": 3.832, "b_ang": 3.832, "c_ang": 6.342, "alpha": 90.0, "beta": 90.0, "gamma": 120.0}, "bulk_modulus_at_fixed_shape_and_sites_GPa": 97, "unstrained_gap_eV": 0.61, "atoms": [{"element": "Si", "neighbours_ang": "3 Si at 2.353, 1 Si at 2.371", "bader_charge_e": 0.0}]}, "notes_on_the_results": {"doubts": ["In HSE06 the DFT code warned of gap_may_close. That is a numerical caution on a cell with little or no gap, and not a finding."]}, "run_times": ["r²SCAN relaxation of the perfect crystal, in the DFT code (4 atoms): 8 s on 8 vCPUs (AMD EPYC).", "a search of paths of slip on the learned potential PET-MAD (32 atoms): 49 s on 16 vCPUs (AMD EPYC).", "r²SCAN single points of the perfect crystal, in the DFT code (52 atoms): 177 s on 8 vCPUs (Intel Xeon).", "r²SCAN relaxations and single points along a slip, in the DFT code, 31 runs (52 atoms): 43 to 766 s each on 16 vCPUs (AMD EPYC, AMD EPYC 9755, Intel Xeon, Intel Xeon 6975P-C, Intel Xeon Platinum 8375C, Intel Xeon Platinum 8488C).", "HSE06 single points on r²SCAN's structures, in the DFT code (52 atoms): 449 s on 16 vCPUs (Intel Xeon 6975P-C).", "PBEsol search for the perfect crystal's volume, in the DFT code (4 atoms): 22 s on 8 vCPUs (Intel Xeon).", "PBEsol single points on r²SCAN's structures, in the DFT code (52 atoms): 120 s on 16 vCPUs (Intel Xeon Platinum 8488C).", "LDA search for the perfect crystal's volume, in the DFT code (4 atoms): 8 s on 8 vCPUs (Intel Xeon).", "LDA single points on r²SCAN's structures, in the DFT code (52 atoms): 82 s on 16 vCPUs (Intel Xeon 6975P-C)."]}